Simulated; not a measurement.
{"series": "Adsorption of SiH4 on bare TiO₂ and SrTiO₃", "what_changes": "the form and face", "about": "These values are gathered from the members' own records, and the series may have further members that aren't given here. A pair of members is compared in the methods that have both. The methods disagree on it if two put it in opposite orders, each by more than any stated margin, and it's otherwise too close to tell if one is within that margin. Signs are counted likewise. A percentage is null where the mean size is within the margin. Agreement between methods doesn't show that they're right.", "quantities": [{"quantity": "adsorption energy, in eV", "methods_and_checks": ["Plane-wave PAW DFT, with one adsorbate in a periodic slab's cell. A learned potential proposed the poses, r²SCAN+rVV10 relaxed the best, and the other functionals took its lowest structure, which they relaxed again on metals and left as it was elsewhere, so another form may be lower in them. Each value is for the lowest structure found in which the adsorbate stays whole, counted from the clean slab and the free adsorbate, and is negative for binding. A member that reacted in every start, or in effect in its lowest structure, is missing. Reactions weren't searched for and no barrier was calculated, so a member with no remark on a lower product may be only metastable too. Members can also differ in their cell, as each one's coverage shows, and unlike surfaces in their slab's thickness and in how fully they're ended."], "members": [{"member": "bare rutile TiO₂(110)", "note": "0.9 per nm²; H partly bonded to the surface's Ti at 2.39 Å; the search also met a lower product of a reaction, at -1.47 eV in r²SCAN+rVV10; that product may have a partly filled band, so its energy may depend more than usual on the coverage; its class is unchecked against measurements; its own record has a doubt", "r²SCAN+rVV10": -0.48, "rev-vdW-DF2": -0.4, "RPBE-D3": -0.44, "HSE06-D3": -0.57, "ωB97M-V": -0.51}, {"member": "bare anatase TiO₂(101)", "note": "0.9 per nm²; H partly bonded to the surface's Ti at 2.25 Å; its class is unchecked against measurements", "r²SCAN+rVV10": -0.34, "rev-vdW-DF2": -0.28, "RPBE-D3": -0.3, "HSE06-D3": -0.43, "ωB97M-V": -0.35}, {"member": "bare anatase TiO₂(001)", "note": "0.8 per nm²; Si bonded to the surface's O at 1.64 Å; counted from a metastable form of the clean slab; the search also met a lower product of a reaction, at -1.44 eV in r²SCAN+rVV10; its class is unchecked against measurements", "r²SCAN+rVV10": -1.27, "rev-vdW-DF2": -0.92, "RPBE-D3": -0.72, "HSE06-D3": -1.41, "ωB97M-V": -1.14}, {"member": "bare tetragonal SrTiO₃(001), TiO₂-ended", "note": "0.8 per nm²; Si bonded to the surface's O at 1.67 Å; its class is unchecked against measurements", "r²SCAN+rVV10": -1.39, "rev-vdW-DF2": -1.08, "RPBE-D3": -0.98, "HSE06-D3": -1.66, "ωB97M-V": -1.47}, {"member": "bare tetragonal SrTiO₃(001), SrO-ended", "note": "0.8 per nm²; Si bonded to the surface's O at 1.67 Å; its class is unchecked against measurements", "r²SCAN+rVV10": -1.32, "rev-vdW-DF2": -1.06, "RPBE-D3": -1.17, "HSE06-D3": -1.52, "ωB97M-V": -1.3}], "agreement": {"margin": 0.05, "all methods": {"on_each_member's_sign": {"agree": 5, "disagree": 0}, "on_each_pair's_order": {"agree": 8, "disagree": 1, "too_close_to_tell": 1}}, "rev-vdW-DF2 against r²SCAN+rVV10": {"on_each_member's_sign": {"agree": 5, "disagree": 0}, "on_each_pair's_order": {"agree": 8, "disagree": 0, "too_close_to_tell": 2}, "mean_difference": 0.212, "mean_absolute_difference_as_percent_of_the_mean_size": 22.1, "mean_absolute_difference_in_changes_between_members_as_percent_of_their_mean_size": 27.6}, "RPBE-D3 against r²SCAN+rVV10": {"on_each_member's_sign": {"agree": 5, "disagree": 0}, "on_each_pair's_order": {"agree": 8, "disagree": 1, "too_close_to_tell": 1}, "mean_difference": 0.238, "mean_absolute_difference_as_percent_of_the_mean_size": 24.8, "mean_absolute_difference_in_changes_between_members_as_percent_of_their_mean_size": 47.3}, "HSE06-D3 against r²SCAN+rVV10": {"on_each_member's_sign": {"agree": 5, "disagree": 0}, "on_each_pair's_order": {"agree": 9, "disagree": 0, "too_close_to_tell": 1}, "mean_difference": -0.158, "mean_absolute_difference_as_percent_of_the_mean_size": 16.5, "mean_absolute_difference_in_changes_between_members_as_percent_of_their_mean_size": 16.0}, "ωB97M-V against r²SCAN+rVV10": {"on_each_member's_sign": {"agree": 5, "disagree": 0}, "on_each_pair's_order": {"agree": 9, "disagree": 0, "too_close_to_tell": 1}, "mean_difference": 0.006, "mean_absolute_difference_as_percent_of_the_mean_size": 5.6, "mean_absolute_difference_in_changes_between_members_as_percent_of_their_mean_size": 16.0}}}]}